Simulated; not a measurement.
{"formula": "SrInTaO5", "space_group": "C2/c", "property": "surface energy and band edges", "of": {"face": "(0 0 1)", "termination": "half a plane of SrInO, with 2 O at 1.19 Å beneath it as cut"}, "method": {"name": "r²SCAN on a slab", "program": "dft"}, "notes": ["The cut leaves half of one plane on each side, and a face that ends in a whole plane can have very different values.", "The cut breaks 11.7 Sr–O (2.61 to 2.64 Å), 5.9 In–O (2.03 Å) and 2.9 Ta–O (1.98 Å) bonds per nm², for the two new faces together.", "The slab is bare and stoichiometric. A learned potential (PET-OMat) chose its cut and starting positions, from which r²SCAN relaxed it, with its middle held.", "The values leave out spin–orbit coupling.", "The remaining notes are on the crystal's structure and ground state.", "In a wide-gap oxide of Ti, V, Nb, Ta, Mo or W, the gap in r²SCAN is typically 0 to 15% below the measured edge of absorption, by our tests."], "caution": "Some of these results are doubtful; see the notes after them.", "structure": {"cell": {"a": 7.091, "b": 9.601, "c": 7.678, "beta": 113.99}, "sites": [["Sr", "4e", 0, 0.3234, 0.25], ["In", "4e", 0, 0.6885, 0.25], ["Ta", "4a", 0, 0, 0], ["O", "4e", 0, 0.0516, 0.25], ["O", "8f", 0.0956, 0.196, 0.5801], ["O", "8f", 0.2068, 0.4515, 0.9198]], "relaxed_in": "r²SCAN", "starting_structure": "a guess, made by putting other elements into a known structure and scaling its cell", "slab": {"atoms": 96, "thickness_A": 21.0, "surface_cell": {"a": 7.09, "b": 9.6, "gamma": 90.0}}}, "values": {"surface_energy_J_per_m2": null, "ionisation_energy_eV": null, "electron_affinity_eV": null}, "ground_state": {"method": "r²SCAN", "program": "dft", "energy_above_hull_meV_per_atom": 105, "magnetic_order": "none"}, "notes_on_the_results": {"notes": ["More than 3.5 Å below the face, neighbouring atoms move 0.5 Å against each other as the slab relaxes, so it may no longer be a piece of this crystal. So its figures are unreliable, and none is given as a value."], "on_the_method": {"known_error": "None applies, since it gives no value."}}, "run_times": {"this_property": ["The learned potential PET-OMat, first guess at the structure, which DFT may not use (16 atoms): 19 s on 4 vCPUs (AMD EPYC).", "The learned potential PET-OMat, screening and relaxations of candidate slabs, 3 runs (at most 128 atoms): from 1.7 min (1 face) to 14 min (14 faces) on 16 vCPUs, summing to 19 min.", "r²SCAN relaxation in a fixed cell, 6 runs (cell with vacuum): from 27 s (32 atoms, 9 k-points, 7 steps) to 2.9 min (96 atoms, 6 k-points, 10 steps) on 16 vCPUs (Intel Xeon), summing to 9.4 min.", "r²SCAN single point, 11 runs: from 11 s (32 atoms, 36 k-points) to 9.5 min (96 atoms, 48 k-points, cell with vacuum) on 16 vCPUs (Intel Xeon), summing to 20 min.", "r²SCAN single point, 3 runs: from 24 s (16 atoms, 60 k-points) to 44 s (16 atoms, 78 k-points) on 4 vCPUs (Intel Xeon), summing to 1.8 min.", "r²SCAN single point with band energies, 3 runs (cell with vacuum): from 54 s (48 atoms, 12 k-points, bands at 29 k-points) to 4.5 min (96 atoms, 9 k-points, bands at 14 k-points) on 16 vCPUs (Intel Xeon), summing to 8.4 min.", "r²SCAN single point with band energies, 2 runs (16 atoms, bands at 1 k-point): 11 s (24 k-points) and 12 s (30 k-points) on 4 vCPUs (Intel Xeon).", "HSE06 single point with band energies (16 atoms, 24 k-points, bands at 1 k-point): 22 s on 16 vCPUs (Intel Xeon).", "HSE06 single point, 2 runs (cell with vacuum): 66 s (32 atoms, 6 k-points) and 3.4 min (96 atoms, 2 k-points) on 16 vCPUs (Intel Xeon).", "Together these used 17 vCPU-hours.", "These runs were for 4 cuts of its faces together."]}}